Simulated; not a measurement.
{"series": "Selective deposition: each precursor on a layer of Si(nBu)(OH)₃ [butyltrihydroxysilane] on amorphous Al₂O₃ with 7.2 OH per nm²", "what_changes": "the precursor", "about": "These values are gathered from the members' own records, and the series may have further members that aren't given here. A pair of members is compared in the methods that have both. The methods disagree on it if two put it in opposite orders, each by more than any stated margin, and it's otherwise too close to tell if one is within that margin. Signs are counted likewise. A percentage is null where the mean size is within the margin. Agreement between methods doesn't show that they're right.", "quantities": [{"quantity": "the whole precursor's adsorption energy on the full layer, in eV", "methods_and_checks": ["Plane-wave PAW DFT on slabs in the DFT code. Learned potentials proposed the structures, r²SCAN+rVV10 converged them, and any other method is a single point on those. Energies have no zero-point terms. Each member has the fastest of its searched reactions, by transition-state theory at 250 °C and 10 Pa, so the sort can change along the series. A product can fall back until its by-product leaves, or until a further step uses it up, which is assumed to take a second. An H atom that splits off an arriving molecule on a metal is assumed not to return. The layer is one packing in a small periodic cell, on an ideal slab, and a missing molecule repeats in every cell. A real layer has a range of gaps, and boundaries and dirt, and can spread aside to make room. A co-reactant can also change it, as by hydrolysing a silane's remaining ligands. So these numbers don't say whether a real film grows. No barrier in a layer has been checked against a measurement. Forty cases on layers were searched again, from another seed and with twice the effort. In r²SCAN+rVV10, 76 bound states moved by 0.06 eV on average (5% of the binding), and three were lower by 0.2 to 0.9 eV. 126 reactions' tops moved by 0.15 eV (13% of their mean distance from the gas's level): 12 were lower by 0.2 to 1.3 eV, and 14 higher by 0.2 to 1.0. So the fastest rate at 250 °C moved over a hundredfold on 17 of 75 faces. Both searches share their potentials and their rules for sites, and can miss the same path. These are calculated steps on ideal slabs, and no forecast of whether or where a film grows, even where the methods agree. A rule that we built on such steps called 22 of 50 published cases of selective deposition rightly (44%), where always saying “no selectivity” gets 25."], "members": [{"member": "Mo(CO)₆ [hexacarbonylmolybdenum]", "r²SCAN+rVV10": -0.61, "rev-vdW-DF2": -0.54, "optB88-vdW": -0.83, "HSE06-D3(BJ)": -0.64, "ωB97M-V": -0.65}, {"member": "MoO₂Cl₂ [dichlorodioxomolybdenum]", "r²SCAN+rVV10": -1.11, "rev-vdW-DF2": -0.73, "optB88-vdW": -1.01, "HSE06-D3(BJ)": -1.06}]}, {"quantity": "the energy of the fastest reaction's top on the full layer, from the reactants, in eV", "methods_and_checks": ["Plane-wave PAW DFT on slabs in the DFT code. Learned potentials proposed the structures, r²SCAN+rVV10 converged them, and any other method is a single point on those. Energies have no zero-point terms. Each member has the fastest of its searched reactions, by transition-state theory at 250 °C and 10 Pa, so the sort can change along the series. A product can fall back until its by-product leaves, or until a further step uses it up, which is assumed to take a second. An H atom that splits off an arriving molecule on a metal is assumed not to return. The layer is one packing in a small periodic cell, on an ideal slab, and a missing molecule repeats in every cell. A real layer has a range of gaps, and boundaries and dirt, and can spread aside to make room. A co-reactant can also change it, as by hydrolysing a silane's remaining ligands. So these numbers don't say whether a real film grows. No barrier in a layer has been checked against a measurement. Forty cases on layers were searched again, from another seed and with twice the effort. In r²SCAN+rVV10, 76 bound states moved by 0.06 eV on average (5% of the binding), and three were lower by 0.2 to 0.9 eV. 126 reactions' tops moved by 0.15 eV (13% of their mean distance from the gas's level): 12 were lower by 0.2 to 1.3 eV, and 14 higher by 0.2 to 1.0. So the fastest rate at 250 °C moved over a hundredfold on 17 of 75 faces. Both searches share their potentials and their rules for sites, and can miss the same path. These are calculated steps on ideal slabs, and no forecast of whether or where a film grows, even where the methods agree. A rule that we built on such steps called 22 of 50 published cases of selective deposition rightly (44%), where always saying “no selectivity” gets 25."], "members": [{"member": "Mo(CO)₆ [hexacarbonylmolybdenum]", "note": "[C₄H₁₁O₂Si]* + Mo(CO)₆ → [C₄H₁₁O₂Si]Mo(CO)₅* + CO, where the inhibitor's group is in square brackets.", "r²SCAN+rVV10": 0.82, "rev-vdW-DF2": 0.96, "optB88-vdW": 0.52, "HSE06-D3(BJ)": 0.86, "ωB97M-V": 0.72}, {"member": "MoO₂Cl₂ [dichlorodioxomolybdenum]", "note": "O–H* + MoO₂Cl₂ → O–MoO₂Cl* + HCl. Somewhere on its path other bonds changed too, or an inhibitor was pushed up.", "r²SCAN+rVV10": 0.09, "rev-vdW-DF2": 0.31, "optB88-vdW": 0.05, "HSE06-D3(BJ)": 0.09}]}, {"quantity": "the whole precursor's adsorption energy on the layer with one molecule missing, in eV", "methods_and_checks": ["Plane-wave PAW DFT on slabs in the DFT code. Learned potentials proposed the structures, r²SCAN+rVV10 converged them, and any other method is a single point on those. Energies have no zero-point terms. Each member has the fastest of its searched reactions, by transition-state theory at 250 °C and 10 Pa, so the sort can change along the series. A product can fall back until its by-product leaves, or until a further step uses it up, which is assumed to take a second. An H atom that splits off an arriving molecule on a metal is assumed not to return. The layer is one packing in a small periodic cell, on an ideal slab, and a missing molecule repeats in every cell. A real layer has a range of gaps, and boundaries and dirt, and can spread aside to make room. A co-reactant can also change it, as by hydrolysing a silane's remaining ligands. So these numbers don't say whether a real film grows. No barrier in a layer has been checked against a measurement. Forty cases on layers were searched again, from another seed and with twice the effort. In r²SCAN+rVV10, 76 bound states moved by 0.06 eV on average (5% of the binding), and three were lower by 0.2 to 0.9 eV. 126 reactions' tops moved by 0.15 eV (13% of their mean distance from the gas's level): 12 were lower by 0.2 to 1.3 eV, and 14 higher by 0.2 to 1.0. So the fastest rate at 250 °C moved over a hundredfold on 17 of 75 faces. Both searches share their potentials and their rules for sites, and can miss the same path. These are calculated steps on ideal slabs, and no forecast of whether or where a film grows, even where the methods agree. A rule that we built on such steps called 22 of 50 published cases of selective deposition rightly (44%), where always saying “no selectivity” gets 25."], "members": [{"member": "Mo(CO)₆ [hexacarbonylmolybdenum]", "r²SCAN+rVV10": -0.82, "rev-vdW-DF2": -0.72, "optB88-vdW": -1.1, "HSE06-D3(BJ)": -0.92, "ωB97M-V": -0.88}, {"member": "MoO₂Cl₂ [dichlorodioxomolybdenum]", "r²SCAN+rVV10": -1.4, "rev-vdW-DF2": -1.18, "optB88-vdW": -1.45, "HSE06-D3(BJ)": -1.48}]}, {"quantity": "the energy of the fastest reaction's top on the layer with one molecule missing, from the reactants, in eV", "methods_and_checks": ["Plane-wave PAW DFT on slabs in the DFT code. Learned potentials proposed the structures, r²SCAN+rVV10 converged them, and any other method is a single point on those. Energies have no zero-point terms. Each member has the fastest of its searched reactions, by transition-state theory at 250 °C and 10 Pa, so the sort can change along the series. A product can fall back until its by-product leaves, or until a further step uses it up, which is assumed to take a second. An H atom that splits off an arriving molecule on a metal is assumed not to return. The layer is one packing in a small periodic cell, on an ideal slab, and a missing molecule repeats in every cell. A real layer has a range of gaps, and boundaries and dirt, and can spread aside to make room. A co-reactant can also change it, as by hydrolysing a silane's remaining ligands. So these numbers don't say whether a real film grows. No barrier in a layer has been checked against a measurement. Forty cases on layers were searched again, from another seed and with twice the effort. In r²SCAN+rVV10, 76 bound states moved by 0.06 eV on average (5% of the binding), and three were lower by 0.2 to 0.9 eV. 126 reactions' tops moved by 0.15 eV (13% of their mean distance from the gas's level): 12 were lower by 0.2 to 1.3 eV, and 14 higher by 0.2 to 1.0. So the fastest rate at 250 °C moved over a hundredfold on 17 of 75 faces. Both searches share their potentials and their rules for sites, and can miss the same path. These are calculated steps on ideal slabs, and no forecast of whether or where a film grows, even where the methods agree. A rule that we built on such steps called 22 of 50 published cases of selective deposition rightly (44%), where always saying “no selectivity” gets 25."], "members": [{"member": "Mo(CO)₆ [hexacarbonylmolybdenum]", "note": "[C₄H₁₁O₂Si]* + Mo(CO)₆ → [C₄H₁₁O₂Si]Mo(CO)₅* + CO, where the inhibitor's group is in square brackets.", "r²SCAN+rVV10": 0.72, "rev-vdW-DF2": 0.82, "optB88-vdW": 0.42, "HSE06-D3(BJ)": 0.72, "ωB97M-V": 0.65}, {"member": "MoO₂Cl₂ [dichlorodioxomolybdenum]", "note": "O–H* + MoO₂Cl₂ → O–MoO₂Cl* + HCl. Somewhere on its path other bonds changed too, or an inhibitor was pushed up.", "r²SCAN+rVV10": -0.42, "rev-vdW-DF2": -0.06, "optB88-vdW": -0.3, "HSE06-D3(BJ)": -0.5}]}]}